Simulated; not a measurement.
{"title": "Diffusion of Sb through ordered Ta₄N₃, as an interstitial", "series": ["Guests in ordered Ta₄N₃, between the sites", "Sb in conducting nitrides, between the sites"], "method": "Plane-wave PAW DFT in our DFT code, in a neutral periodic cell of the ideal crystal, of fixed size, at 0 K, with no zero-point energy or spin–orbit coupling. The learned potentials PET-MAD-S 1.6 and PET-OMat-S 1.0 proposed starting structures, and give none of the values. r²SCAN relaxed them with quicker settings: a 2×2×2 k-mesh, a smearing of 0.2 eV, coarser grids, larger cores for a host's late metals, and plane waves that fade out around 390 eV. r²SCAN's energies are single points at those structures, on a 6×6×6 mesh (interpolated from a coarser one) with that cutoff at 510 eV and a search for lower electronic and magnetic states, and are extrapolated from a smearing of 0.1 eV to none. PBEsol, RPBE and optB86b-vdW gave single points on the coarse mesh, with spin only where r²SCAN has moments and with those structures stretched to each one's own lattice, and take r²SCAN's correction for the mesh. Tantalum has 13 valence electrons.", "search": "As the barrier was high, each potential first led a narrow search of its own. Since a low form had been set aside, a wider search let a displaced atom go about 6.1 Å from the guest, in place of 4.7. That one isn't kept. In the one that is, the potential found 46 forms and tried 242 paths between them. Over all the searches, r²SCAN made 112 relaxations, screened the saddles that could matter by single points, and made 71 climbing-image elastic bands, from bent starts. No saddle's vibrations were calculated. The search lets the guest push out a host atom that stays near, but adds no other defect to the ideal crystal. This is diffusion through the perfect lattice, while in a real film grain boundaries are often much faster.", "definitions": "The migration barrier is the highest saddle of the lowest path found on which the guest can travel without end, over the defect's lowest form. The highest saddle over the guest's own element is the solution energy plus the barrier. The guest comes from rhombohedral Sb. A relaxation volume is by how much the defect would swell the crystal at a fixed shape (which the bulk modulus also assumes), and directions are on the conventional cell's three axes.", "known_errors": "Interstitials' barriers in compounds haven't been checked against measurements. In tests, a final mesh 1.6 times as dense moved 9 barriers by 0.01 eV on average (0.4% of their size, and 0.03 eV at most), and 21 vacancies' formation energies by 0.03 eV on average (1.4% of their size, and 0.13 eV at most). Cells of twice the size moved 14 barriers by 0.09 eV on average (3.0% of their size, and 0.39 eV at most), and 12 vacancies' formation energies by 0.07 eV on average (2.3% of their size, and 0.29 eV at most). VASP in our DFT code's place moved 7 barriers by 0.01 eV on average (0.3% of their size, and 0.02 eV at most), and 4 vacancies' formation energies by 0.01 eV on average (0.3% of their size, and 0.02 eV at most). The search can miss a lower path or form. Of 53 routes that a test searched again, twice as hard and with other potentials, 4 ended with a saddle or a resting form over 0.1 eV lower, and 2 with one that much higher, by up to 23% of the barrier. ", "host": {"name": "ordered Ta₄N₃", "structure": "Nb₄N₃ type, which is rock salt with ordered vacancies on a quarter of the nitrogen sites", "space_group": "I4/mmm (139)", "r²SCAN lattice constants, Å": [4.381, 4.381, 8.578], "r²SCAN bulk modulus, GPa": 324, "supercell": "112 sites, at least 12.26 Å from their images", "formation energy, eV per atom": {"r²SCAN": -1.06, "PBEsol": -1.1, "RPBE": -0.75, "optB86b-vdW": -1.09}, "r²SCAN mean Bader charges, e": {"Ta": 1.41, "N": -1.89}}, "values": {"migration barrier, eV": {"r²SCAN": 4.1, "PBEsol": 4.36, "RPBE": 3.79, "optB86b-vdW": 4.12}, "solution energy, eV": {"r²SCAN": 8.16, "PBEsol": 7.75, "RPBE": 7.75, "optB86b-vdW": 7.66}, "highest saddle over the guest's own element, eV": {"r²SCAN": 12.26, "PBEsol": 12.11, "RPBE": 11.55, "optB86b-vdW": 11.79}, "directions": "That barrier is for travel within the (0 0 1) plane or any equivalent.", "migration barrier in all three dimensions (an upper bound), eV": {"r²SCAN": 4.88, "PBEsol": 5.18, "RPBE": 4.56, "optB86b-vdW": 5.03}, "agreement": "r²SCAN, PBEsol, RPBE and optB86b-vdW put the migration barrier from 3.79 to 4.36 eV, a spread of 14% of r²SCAN's value."}, "rates": {"about": "Each is log₁₀ of a rate in s⁻¹, as ν exp(−E/kT) with that functional's energy. ν is 3.4 THz, the frequency in a sine-shaped well of the limiting hop's r²SCAN height, length and mass. That leaves out the entropy and the number of equivalent hops, which can add two or more decades, and an error of 0.1 eV is 0.75 decades at 400 °C.", "one interstitial's passages over the highest saddle": {"100 °C": {"r²SCAN": -42.8, "PBEsol": -46.4, "RPBE": -38.7, "optB86b-vdW": -43.2}, "400 °C": {"r²SCAN": -18.1, "PBEsol": -20.1, "RPBE": -15.9, "optB86b-vdW": -18.3}, "800 °C": {"r²SCAN": -6.7, "PBEsol": -8.0, "RPBE": -5.3, "optB86b-vdW": -6.8}}}, "the lowest form, in r²SCAN": {"form": "The guest lies off the sites, 1.99 Å from the nearest.", "guest's nearest atoms' distances, Å": {"Ta": [2.51, 2.51, 2.57, 2.57, 2.57, 2.57], "N": [3.06, 3.06, 3.06, 3.06, 3.06, 3.06, 3.07, 3.07, 3.12, 3.12, 3.12, 3.12]}, "guest's Bader charge, e": -0.79, "guest's Bader volume, Å³": 18.8, "guest's moment, μB": 0.0, "relaxation volume, Å³": 22.6, "atoms around the guest (x y z from it, Å)": "Ta 0.00 0.00 2.51; Ta 0.00 0.01 -2.51; Ta 2.57 0.00 0.00; Ta 0.00 -2.57 0.00; Ta -2.57 0.00 0.00; Ta 0.00 2.57 0.00; N 2.19 0.00 2.14; N 0.00 -2.19 -2.14; N 0.00 -2.19 2.14; N 0.00 2.19 2.14; N 2.19 0.00 -2.14; N -2.19 0.00 -2.14; N 0.00 2.19 -2.14; N -2.19 0.00 2.14; N 2.20 -2.20 0.00; N -2.20 -2.20 0.00; N 2.20 2.20 0.00; N -2.20 2.20 0.00"}, "the highest saddle, in r²SCAN": {"on a hop in which": "the guest moves 3.23 Å", "guest's nearest atoms' distances, Å": {"Ta": [2.44, 2.48, 2.65, 2.76, 2.78, 2.89, 3.1], "N": [2.51, 2.69, 3.03, 3.08]}, "guest's Bader charge, e": -0.48, "guest's Bader volume, Å³": 18.5, "guest's moment, μB": 0.0, "relaxation volume, Å³": 27.6, "atoms around the guest (x y z from it, Å)": "Ta 1.14 2.07 0.62; Ta -1.77 -1.73 0.12; N 0.66 0.73 -2.31; Ta 0.69 -1.53 -2.05; N 0.71 0.90 2.44; Ta 0.64 -1.49 2.23; Ta -1.55 0.67 -2.21; Ta -1.53 0.69 2.36; N -1.52 -1.58 -2.09; N 2.96 0.83 0.15; Ta 2.78 -1.37 0.11; N -1.53 -1.57 2.31; Ta -1.47 2.87 0.12"}, "path": {"about": "Energies here are r²SCAN's with the quicker settings, over form A, which is the lowest with the final ones. These hops can be repeated without end, and each round advances the guest by 6.2 Å along [1 -1 0] on average.", "forms": {"A": {"energy, eV": 0.0, "form": "The guest lies off the sites, 1.99 Å from the nearest."}, "B": {"energy, eV": 1.07, "form": "The guest lies off the sites, 1.98 Å from the nearest. Empty or shared site: N (5.5 Å from the guest). An atom of N (4.6 Å from the guest) lies off the sites, 2.08 Å from an atom of Ta."}, "C": {"energy, eV": 1.53, "form": "The guest lies off the sites, 1.99 Å from the nearest. Empty or shared site: N (3.2 Å from the guest). An atom of N (4.6 Å from the guest) lies off the sites, 2.15 Å from an atom of Ta."}, "D": {"energy, eV": 1.04, "form": "The guest is on a site of N, 0.01 Å from its centre. An atom of N (3.2 Å from the guest) lies off the sites, 2.15 Å from an atom of Ta."}}, "hops": [{"from": "A", "to": "B", "in which": "an atom of N moves 3.13 Å", "top, eV": 3.15}, {"from": "B", "to": "C", "in which": "an atom of N moves 3.15 Å", "top, eV": 3.97}, {"from": "C", "to": "D", "in which": "the guest moves 3.23 Å", "top, eV": 4.07}, {"from": "D", "to": "C", "in which": "the guest moves 3.23 Å", "top, eV": 4.07}, {"from": "C", "to": "B", "in which": "an atom of N moves 3.15 Å", "top, eV": 3.97}, {"from": "B", "to": "A", "in which": "an atom of N moves 3.13 Å", "top, eV": 3.15}]}, "notes_on_the_results": {"doubts": ["In r²SCAN this ideal crystal would gain by forming vacancies at any chemical potentials, so a real one probably differs from it, and nothing is given for an equilibrium."]}, "run_times": ["r²SCAN relaxation of the perfect supercell, in our DFT code (112 atoms): 73 s on 16 vCPUs (AMD EPYC).", "r²SCAN single points at the full cutoff, on the fine mesh with a search for lower electronic states, and on the coarse mesh, in our DFT code (112 atoms): 1,028 s on 16 vCPUs (AMD EPYC).", "single points in PBEsol, RPBE, optB86b-vdW, in our DFT code (112 atoms): 108 s on 8 vCPUs (AMD EPYC).", "relaxations of a reference crystal or molecule in each functional, in our DFT code, 8 runs (1 to 7 atoms): 5 to 128 s each on 8 vCPUs (AMD EPYC).", "a search for forms and paths with the learned potential PET-MAD-S 1.6, which only proposes structures, 2 runs (113 atoms): 2,917 to 2,965 s each on 8 vCPUs (AMD EPYC, Intel Xeon).", "a stretch of the search for the lowest path, which is many r²SCAN relaxations and elastic bands, in our DFT code, 3 runs (113 atoms): 473 to 819 s each on one H100.", "a search for forms and paths with the learned potential PET-OMat-S 1.0, which only proposes structures (113 atoms): 3,333 s on 8 vCPUs (Intel Xeon).", "r²SCAN single points at the full cutoff, on the fine mesh with a search for lower electronic states, and on the coarse mesh, in our DFT code, 4 runs (113 atoms): 42 to 52 s each on one H100.", "single points in PBEsol, RPBE, optB86b-vdW, in our DFT code (113 atoms): 22 s on one H100."]}